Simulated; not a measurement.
{"reaction": "MoCl5 + SiH3OH → Mo(OSiH3)Cl4 + HCl", "site": "SiH3OH stands for a lone silanol, in its smallest model. The surface is silica.", "what": "Exchange. It breaks Mo–Cl and H–O, and makes Mo–O and H–Cl.", "about": "In area-selective deposition, unwanted growth often starts at a few sites or flaws of the surface that should stay bare. This is one first reaction at such a site, of a precursor, a fragment of one, an inhibitor, a co-reactant or a by-product. The second reactant is a small molecule that stands for one site of a surface, and its other groups only cap the bonds that would go on into the solid. It's free in the gas, so it lacks the solid's stiffness, crowding and neighbouring sites, and a cap that bends round and binds can set a value or a trend. Each molecule is taken as a monomer, though some dimerise, as many of Al's do. The entropies and rates are those of two free molecules, so they don't give a chance of sticking to a surface. The reaction was listed by rule, so the same pair may react faster in another way, and its molecules may never have been made. A complex may be held by a cap, and needn't be the lowest. Formulas show which atoms were joined at the start, and no multiple bonds.", "method": {"program": "PySCF 2.15.1, in Gaussian basis sets with density fitting. Elements beyond Kr have scalar-relativistic core potentials, and lighter ones no relativity.", "search": "The learned potential OrbMol-v2 searched each molecule's shapes, conformers and spins. It sought the path from random guesses with the bonds half made, and by drawing the free molecules together, and followed each saddle down on both sides. Isomers of one complex are taken to interconvert freely.", "structures": "The lowest few forms of each molecule and the lowest path's saddles were relaxed in ωB97X-D3(BJ), in def2-TZVP with def2-SVP on C and H. So were that path's intermediates, and the reactants' complex and the deepest one where the potential binds them by over 34 kJ/mol, in one whole spin. That functional also gave the harmonic vibrations (by finite differences), the dipoles, the Mayer bond orders and the Hirshfeld charges, whose free atoms are spherical, spin-restricted Hartree–Fock ones.", "energies": "Single points on those structures in def2-TZVPD, with no counterpoise correction. ωB97M-V is the main method, and each molecule has the spin that is lowest in it. Open shells are unrestricted, and so is a singlet saddle, pair's complex or molecule with a partly filled d shell, where ωB97X-D3(BJ) finds that lower. Those states were tested for stability only in that functional, from which the others start. The d⁰ molecules of Cr, Ru and Os were tested too, unless a doubt says otherwise, but are taken as open shells only where all four functionals prefer that by 8 kJ/mol or more, since exact exchange favours it. Other singlet molecules are restricted and untested. r²SCAN has no exact exchange, and usually puts barriers too low. Spin–orbit coupling is left out, but for the levels of free O, OH and halogen atoms, which are from separate first-order PBE0 runs in our DFT code.", "CCSD(T)": "On restricted Hartree–Fock orbitals with a frozen core, in def2-TZVPP, plus MP2's change on going to def2-QZVPP. It isn't extrapolated to a complete basis. Transition metals' outer s and p shells, and the d shells of Ga to Br and In to I, are correlated in these valence bases with no counterpoise correction, which overbinds their saddles and complexes (by up to 26 kJ/mol, or 39%, in a few tests in MP2).", "thermal_terms": "Ideal gases at 1 bar, of rigid rotors with unscaled harmonic vibrations, each in one conformer. The entropy of modes under about 100 cm⁻¹ is damped by Grimme's formula. All the methods share these terms.", "rates": "Transition-state theory from the free reactants over each saddle, with Eckart's tunnelling. That is in series with their meeting, as hard spheres 5 Å across, and with the products' parting, by detailed balance with such a meeting (or for a single product, with its falling apart at kT/h). They're forward rates, in the limit of high pressure, with any complex in a steady state. An error of 10 kJ/mol changes one eightfold at 300 °C. The shared entropies' error can be tenfold too, and isn't in the spread."}, "known_errors": ["Against measurements on small molecules, ωB97M-V missed three of our five marks. Its reaction enthalpies are off by 7 kJ/mol on average (8%) in 27 cases with no transition metal, which passed, and by 20 (24%) in 14 with one, which missed. Its 16 rates of abstraction are off threefold on average, which passed. Its 12 other rates are off twentyfold, and their changes between like cases by 106%, which missed. The worst are its only two of transition metals: Ti(NMe2)4 with NH3 is ten million times too slow, for no known reason, and Fe(CO)4 with H2, which changes spin, 20,000 times too fast. Its 20 activation energies are off by 7 kJ/mol (42%), which missed. In that order CCSD(T), which lacks that Ti case, is off by 6%, 16%, elevenfold, eightfold and 21%. Four more cases have no calculated rate. Nearly all the rates are of silanes and germanes, and none is of Mo, W, Ru, Rh or Ir, nor of an exchange between centres, a silylation, an addition to an oxo or a transfer of O.", "In 47 random cases with a rate, most of them small, a separate search from other random starts gave one over ten times higher in 1 (2%), by 300,000 times, and over ten times lower in 2.", "DFT refines only the potential's lowest saddle for a stage, unless that fails. ", "No site's model was checked against a measurement on a surface. So a small difference between two sites may be chance."], "molecules": {"MoCl5": {"spin": "doublet", "reacting_bonds": ["Mo–Cl 2.28 Å, order 1.13"], "charges_e": ["Mo +0.65"], "dipole_D": 1.23, "symmetry_number": 2}, "SiH3OH": {"spin": "singlet", "reacting_bonds": ["H–O 0.96 Å, order 0.94"], "dipole_D": 1.35, "symmetry_number": 1}, "Mo(OSiH3)Cl4": {"spin": "doublet", "reacting_bonds": ["Mo–O 1.77 Å, order 1.13"], "charges_e": ["Mo +0.74"], "dipole_D": 3.83, "symmetry_number": 1}, "HCl": {"spin": "singlet", "reacting_bonds": ["H–Cl 1.28 Å, order 0.99"], "dipole_D": 1.26, "symmetry_number": 1}}, "reaction_enthalpy_at_298_K_kJ_mol": {"ωB97M-V": -44.4, "PW6B95-D3(BJ)": -33.8, "PBE0-D3(BJ)": -32.7, "r²SCAN-D4": -31.7, "CCSD(T)": -39.8, "range": "12.7 kJ/mol, 35% of their mean size", "signs": "agree"}, "of_which_zero_point_kJ_mol": -7.8, "reaction_entropy_at_298_K_J_mol_K": -19.9, "ωB97M-V_reaction_free_energy_at_1_bar_kJ_mol": {"100 °C": -36.6, "200 °C": -34.2, "300 °C": -31.8, "400 °C": -29.4}, "paths": [{"whole_spin": "doublet", "tries": 192, "path": "The lowest found. A lower one may exist.", "stages": [{"saddle_between": "the reactants' complex and the products' complex, by descents in DFT", "imaginary_mode_cm-1": "956i", "enthalpy_over_the_free_reactants_at_298_K_kJ_mol": {"ωB97M-V": 5.7, "PW6B95-D3(BJ)": 6.9, "PBE0-D3(BJ)": 1.9, "r²SCAN-D4": -3.7, "CCSD(T)": 7.8, "range": "11.5 kJ/mol, of values near zero", "signs": "differ"}, "of_which_zero_point_kJ_mol": -7.2, "entropy_at_298_K_J_mol_K": -178.8, "parting": ["Mo–Cl 2.62 Å, order 0.58", "H–O 1.29 Å, order 0.30"], "forming": ["Mo–O 1.97 Å, order 0.67", "H–Cl 1.48 Å, order 0.60"], "charge_on_the_first_reactants_atoms_e": 0.0, "spin_on_them": 0.99, "structure_Å": "Mo 0.00 0.00 0.00; Cl 1.32 1.06 -2.00; Cl 1.98 -0.78 0.90; Cl -1.05 -0.55 1.88; Cl -1.88 1.03 -0.77; Cl -0.20 -1.74 -1.34; O 0.69 1.79 0.45; H 1.16 1.84 -0.75; Si 1.61 2.30 1.77; H 1.32 3.74 1.92; H 1.17 1.54 2.96; H 3.04 2.08 1.46"}], "lowest_complexes_found": [{"what": "the reactants' complex", "enthalpy_over_the_free_reactants_at_298_K_kJ_mol": {"ωB97M-V": -58.1, "PW6B95-D3(BJ)": -56.9, "PBE0-D3(BJ)": -53.2, "r²SCAN-D4": -52.8, "range": "5.3 kJ/mol, 10% of their mean size", "signs": "agree"}, "entropy_at_298_K_J_mol_K": -164.0, "parting": ["Mo–Cl 2.30 Å, order 1.06", "H–O 0.97 Å, order 0.91"], "forming": ["Mo–O 2.27 Å, order 0.30", "H–Cl 2.50 Å, order 0.02"], "charge_on_the_first_reactants_atoms_e": -0.11, "spin_on_them": 1.0}]}], "rates": {"°C": [100, 200, 300, 400], "log10_rate_constant_cm3_per_molecule_and_s": {"ωB97M-V": [-16.4, -16.1, -15.9, -15.7], "PW6B95-D3(BJ)": [-16.5, -16.2, -16.0, -15.8], "PBE0-D3(BJ)": [-15.9, -15.7, -15.6, -15.4], "r²SCAN-D4": [-15.3, -15.2, -15.1, -15.0], "CCSD(T)": [-16.6, -16.3, -16.1, -15.9], "range": [1.3, 1.1, 1.0, 0.9]}, "ωB97M-V_log10_chance_per_collision": [-6.9, -6.7, -6.5, -6.4], "ωB97M-V_limited_at_300_°C_by": "a saddle", "ωB97M-V_tunnelling_factor_at_the_highest_saddle": [1.6, 1.4, 1.3, 1.2]}, "run_times": ["search over shapes, conformers and spins, with the learned potential OrbMol-v2, 4 runs (2 to 10 atoms): 10 to 41 s each on 4 vCPUs (AMD EPYC, Intel Xeon).", "ωB97X-D3(BJ) relaxations and vibrations, and single points in four functionals, in PySCF (6 atoms): 1,621 s on 16 vCPUs (AMD EPYC).", "ωB97X-D3(BJ) relaxations and vibrations, and single points in four functionals, in PySCF, 2 runs (2 to 6 atoms): 8 to 55 s each on 4 vCPUs (AMD EPYC).", "ωB97X-D3(BJ) relaxations and vibrations, and single points in four functionals, in PySCF (10 atoms): 1,769 s on 8 vCPUs (Intel Xeon).", "search for a reaction's path, with the learned potential OrbMol-v2, 2 runs (12 atoms): 222 to 465 s each on 16 vCPUs (AMD EPYC).", "ωB97X-D3(BJ) saddle search and vibrations, and single points in four functionals, in PySCF (12 atoms): 4,717 s on 16 vCPUs (AMD EPYC).", "ωB97X-D3(BJ) relaxation of a complex, its vibrations, and single points in four functionals, in PySCF (12 atoms): 1,592 s on 16 vCPUs (AMD EPYC).", "CCSD(T) in PySCF, with no result as it passed its time limit: 24,004 s on 32 vCPUs (AMD EPYC).", "CCSD(T) in a triple-zeta basis, and MP2 in that and a quadruple-zeta one, in PySCF (12 atoms): 23,316 s on 60 vCPUs (Intel Xeon).", "CCSD(T) in a triple-zeta basis, and MP2 in that and a quadruple-zeta one, in PySCF (6 atoms): 2,445 s on 16 vCPUs (AMD EPYC).", "CCSD(T) in a triple-zeta basis, and MP2 in that and a quadruple-zeta one, in PySCF, 2 runs (2 to 6 atoms): 4 to 28 s each on 4 vCPUs (AMD EPYC).", "CCSD(T) in a triple-zeta basis, and MP2 in that and a quadruple-zeta one, in PySCF (10 atoms): 7,550 s on 32 vCPUs (AMD EPYC)."]}